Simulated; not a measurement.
{"formula": "V3MoRu", "space_group": "C2/m", "property": "plasma frequency and Fermi velocity", "method": {"name": "r²SCAN", "program": "The DFT code and BoltzTraP2 26.3.1", "known_error": "In our tests on 28 metals, its plasma frequencies missed the measured ones by 13% in the median and were mostly too high, most of all in the magnets Fe and FeSn, at 1.7 and 2.6 times the measured."}, "notes": ["BoltzTraP2 interpolated the bands from 9338 irreducible k-points. The sums over the Fermi surface are at 300 K, without spin–orbit coupling. The plasma frequency is Drude's, unscreened. All electrons are taken to have one mean free path λ, which isn't calculated. Correlations that make electrons heavier are left out."], "structure": {"cell": {"a": 12.459, "b": 4.252, "c": 5.204, "beta": 97.96}, "sites": [["V", "4i", 0.0021, 0, 0.2484], ["V", "4i", 0.1985, 0, 0.6503], ["V", "4i", 0.3997, 0, 0.0497], ["Mo", "4i", 0.3992, 0, 0.5509], ["Ru", "4i", 0.1997, 0, 0.1444]], "relaxed_in": "r²SCAN", "starting_structure": "a guess, made by putting other elements into another crystal's structure, and relaxing or resizing it with learned potentials"}, "values": {"plasma_frequency_eV": 5.19, "rms_fermi_velocity_1e5_m_per_s": 5.05, "resistivity_times_mean_free_path_1e-16_ohm_m2": 9.94, "lowest_plasma_frequency_eV": 5.01, "highest_plasma_frequency_eV": 5.3, "resistivity_times_mean_free_path_along_best_axis_1e-16_ohm_m2": 9.59, "resistivity_times_mean_free_path_along_worst_axis_1e-16_ohm_m2": 10.3}, "ground_state": {"method": "r²SCAN", "program": "dft", "energy_above_hull_meV_per_atom": 0, "magnetic_order": "none"}, "notes_on_the_results": {"notes": ["The plasma frequency is 5.30 eV at 16° from c, 5.25 along b and 5.01 at 16° from the normal to the bc plane, with a root mean square of 5.19. On their own k-mesh, these sums have 0.55 states per eV and atom at the Fermi level.", "The resistivity times λ is 9.59 × 10⁻¹⁶ Ω m² at 15° from c, 9.96 along b and 10.3 at 15° from the normal to the bc plane, with a harmonic mean of 9.94."]}, "run_times": {"this_property": ["r²SCAN single point with band energies, 18 runs (10 atoms, 384 k-points): from 13 s (bands at 164 k-points) to 37 s (bands at 1,167 k-points) on 16 vCPUs (AMD EPYC), summing to 7.5 min.", "BoltzTraP2, band interpolation and Boltzmann transport, 4 runs (10 atoms, 8 bands): from 6 s (164 irreducible k-points) to 78 s (3,127 irreducible k-points) on 4 vCPUs (AMD EPYC), summing to 1.8 min.", "BoltzTraP2, band interpolation and Boltzmann transport (10 atoms, 8 bands, 9,338 irreducible k-points): 3.8 min on 32 vCPUs (Intel Xeon).", "Together these used 4.1 vCPU-hours."]}}